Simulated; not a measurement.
{"reaction": "MoBr4 + HI → MoHBr4I", "what": "Oxidative addition in the gas: the metal inserts into the I–H bond of HI.", "about": "One reaction of two uncharged molecules in the gas. The first is a precursor for atomic layer or chemical vapour deposition, a fragment of one or the product of its earlier exchanges, and the other a co-reactant, etchant, by-product or radical that it may meet. Such reactions run where doses overlap, and are only analogues of those on a surface. The reaction was listed by rule, so the same pair may react faster in another way, and its molecules may never have been made. Each is taken as a monomer, though some, such as BH3 and many of Al's, dimerise. Formulas show which atoms are joined, and no multiple bonds.", "method": {"program": "PySCF 2.15.1, in Gaussian basis sets with density fitting. Elements beyond Kr have scalar-relativistic core potentials, and lighter ones no relativity.", "search": "The learned potential OrbMol-v2 searched each molecule's shapes, conformers and spins. It sought the path from random guesses with the bonds half made, and by drawing the free molecules together, and followed each saddle down on both sides. Isomers of one complex are taken to interconvert freely.", "structures": "The lowest few forms of each molecule and the lowest path's saddles were relaxed in ωB97X-D3(BJ), in def2-TZVP with def2-SVP on C and H. So were that path's intermediates, and the reactants' complex and the deepest one where the potential binds them by over 34 kJ/mol, in one whole spin. That functional also gave the harmonic vibrations (by finite differences), the dipoles, the Mayer bond orders and the Hirshfeld charges, whose free atoms are spherical, spin-restricted Hartree–Fock ones.", "energies": "Single points on those structures in def2-TZVPD, with no counterpoise correction. ωB97M-V is the main method, and each molecule has the spin that is lowest in it. Open shells are unrestricted, and so is a singlet saddle, pair's complex or molecule with a partly filled d shell, where ωB97X-D3(BJ) finds that lower. Those states were tested for stability only in that functional, from which the others start. The d⁰ molecules of Cr, Ru and Os were tested too, unless a doubt says otherwise, but are taken as open shells only where all four functionals prefer that by 8 kJ/mol or more, since exact exchange favours it. Other singlet molecules are restricted and untested. r²SCAN has no exact exchange, and usually puts barriers too low. Spin–orbit coupling is left out, but for the levels of free O, OH and halogen atoms, which are from separate first-order PBE0 runs in our DFT code.", "CCSD(T)": "On restricted Hartree–Fock orbitals with a frozen core, in def2-TZVPP, plus MP2's change on going to def2-QZVPP. It isn't extrapolated to a complete basis. Transition metals' outer s and p shells, and the d shells of Ga to Br and In to I, are correlated in these valence bases with no counterpoise correction, which overbinds their saddles and complexes (by up to 26 kJ/mol, or 39%, in a few tests in MP2).", "thermal_terms": "Ideal gases at 1 bar, of rigid rotors with unscaled harmonic vibrations, each in one conformer. The entropy of modes under about 100 cm⁻¹ is damped by Grimme's formula. All the methods share these terms."}, "known_errors": ["Against measurements on small molecules, ωB97M-V missed three of our five marks. Its reaction enthalpies are off by 7 kJ/mol on average (8%) in 27 cases with no transition metal, which passed, and by 20 (24%) in 14 with one, which missed. Its 16 rates of abstraction are off threefold on average, which passed. Its 12 other rates are off twentyfold, and their changes between like cases by 106%, which missed. The worst are its only two of transition metals: Ti(NMe2)4 with NH3 is ten million times too slow, for no known reason, and Fe(CO)4 with H2, which changes spin, 20,000 times too fast. Its 20 activation energies are off by 7 kJ/mol (42%), which missed. In that order CCSD(T), which lacks that Ti case, is off by 6%, 16%, elevenfold, eightfold and 21%. Four more cases have no calculated rate. Nearly all the rates are of silanes and germanes, and none is of Mo, W, Ru, Rh or Ir, nor of an exchange between centres, a silylation, an addition to an oxo or a transfer of O.", "In 47 random cases with a rate, most of them small, a separate search from other random starts gave one over ten times higher in 1 (2%), by 300,000 times, and over ten times lower in 2.", "DFT refines only the potential's lowest saddle for a stage, unless that fails. "], "molecules": {"MoBr4": {"spin": "triplet", "other_spins_over_it_kJ_mol": {"singlet, as one determinant that mixes spins (⟨S²⟩ is 1.00 in ωB97M-V), so the pure spin's gap can be twice this": {"ωB97M-V": 33.7, "PW6B95-D3(BJ)": 31.6, "PBE0-D3(BJ)": 34.6, "r²SCAN-D4": 41.5}}, "charges_e": ["Mo +0.49"], "dipole_D": 0.0, "symmetry_number": 12}, "HI": {"spin": "singlet", "reacting_bonds": ["I–H 1.61 Å, order 0.99"], "charges_e": ["I -0.06"], "dipole_D": 0.51, "symmetry_number": 1}, "MoHBr4I": {"spin": "singlet", "reacting_bonds": ["Mo–I 2.53 Å, order 1.42", "Mo–H 1.61 Å, order 0.80"], "charges_e": ["Mo +0.48"], "dipole_D": 2.44, "symmetry_number": 1}}, "the_parted_bond_in_the_product": "I–H 2.47 Å, order 0.00", "reaction_enthalpy_at_298_K_kJ_mol": {"ωB97M-V": 143.8, "PW6B95-D3(BJ)": 102.0, "PBE0-D3(BJ)": 103.0, "r²SCAN-D4": 86.0, "CCSD(T)": 93.4, "range": "57.8 kJ/mol, 55% of their mean size", "signs": "agree"}, "of_which_zero_point_kJ_mol": 10.2, "reaction_entropy_at_298_K_J_mol_K": -146.5, "ωB97M-V_reaction_free_energy_at_1_bar_kJ_mol": {"100 °C": 198.4, "200 °C": 212.9, "300 °C": 227.2, "400 °C": 241.4}, "paths": [{"whole_spin": "singlet", "tries": 192, "path": "The lowest found, which DFT didn't confirm whole, so it has no rate. A lower one may exist.", "stages": [{"no_saddle_in_DFT": "The potential has one between the reactants' complex and the product. DFT converged no saddle from it.", "electronic_energy_of_the_potentials_saddle_over_the_free_reactants_kJ_mol": {"ωB97M-V": 131.8, "PW6B95-D3(BJ)": 91.2, "PBE0-D3(BJ)": 91.8, "r²SCAN-D4": 71.1, "range": "60.7 kJ/mol, 63% of their mean size", "signs": "agree"}}]}, {"whole_spin": "triplet", "tries": 192, "path": "The lowest found, which DFT didn't confirm whole, so it has no rate. A lower one may exist.", "stages": [{"no_saddle_in_DFT": "The potential has one between the reactants' complex and the product. DFT converged one from it, but its descents didn't reach those minima.", "electronic_energy_of_the_potentials_saddle_over_the_free_reactants_kJ_mol": {"ωB97M-V": 148.5, "PW6B95-D3(BJ)": 126.2, "PBE0-D3(BJ)": 127.0, "r²SCAN-D4": 118.4, "range": "30.1 kJ/mol, 23% of their mean size", "signs": "agree"}}]}], "doubts": ["Some of these results are doubtful; see the notes after them."], "notes_on_the_results": {"doubts": ["In ωB97X-D3(BJ) MoHBr4I has a singlet form at least 25 kJ/mol lower, in which a new Br–H bond has formed and a ligand has left the Mo, so it may not last."]}, "run_times": ["search over shapes, conformers and spins, with the learned potential OrbMol-v2, 3 runs (2 to 7 atoms): 7 to 26 s each on 4 vCPUs (AMD EPYC, Intel Xeon).", "ωB97X-D3(BJ) relaxations and vibrations, and single points in four functionals, in PySCF (5 atoms): 6,673 s on 16 vCPUs (Intel Xeon).", "ωB97X-D3(BJ) relaxations and vibrations, and single points in four functionals, in PySCF (2 atoms): 11 s on 4 vCPUs (AMD EPYC).", "ωB97X-D3(BJ) relaxations and vibrations, and single points in four functionals, in PySCF (7 atoms): 3,120 s on 8 vCPUs (AMD EPYC).", "search for a reaction's path, with the learned potential OrbMol-v2, 4 runs (7 atoms): 96 to 294 s each on 16 vCPUs (AMD EPYC).", "ωB97X-D3(BJ) saddle search and vibrations, and single points in four functionals, in PySCF, 2 runs (7 atoms): 10,982 to 20,475 s each on 8 vCPUs (AMD EPYC).", "CCSD(T) in a triple-zeta basis, and MP2 in that and a quadruple-zeta one, in PySCF, 2 runs (5 to 7 atoms): 3,051 to 3,244 s each on 32 vCPUs (AMD EPYC, Intel Xeon).", "CCSD(T) in a triple-zeta basis, and MP2 in that and a quadruple-zeta one, in PySCF (2 atoms): 5 s on 4 vCPUs (AMD EPYC)."]}